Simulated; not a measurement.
{"series": "Selective deposition: Hf(NEtMe)₄ [tetrakis(ethylmethylamido)hafnium] on a layer of AcOH [acetic acid] on each surface", "what_changes": "the surface", "about": "These values are gathered from the members' own records, and the series may have further members that aren't given here. A pair of members is compared in the methods that have both. The methods disagree on it if two put it in opposite orders, each by more than any stated margin, and it's otherwise too close to tell if one is within that margin. Signs are counted likewise. A percentage is null where the mean size is within the margin. Agreement between methods doesn't show that they're right.", "quantities": [{"quantity": "the whole precursor's adsorption energy on the full layer, in eV", "methods_and_checks": ["Plane-wave PAW DFT on slabs in the DFT code. Learned potentials proposed the structures, r²SCAN+rVV10 converged them, and any other method is a single point on those. Energies have no zero-point terms. Each member has the fastest of its searched reactions, by transition-state theory at 250 °C and 10 Pa, so the sort can change along the series. A product can fall back until its by-product leaves, or until a further step uses it up, which is assumed to take a second. An H atom that splits off an arriving molecule on a metal is assumed not to return. The layer is one packing in a small periodic cell, on an ideal slab, and a missing molecule repeats in every cell. A real layer has a range of gaps, and boundaries and dirt, and can spread aside to make room. A co-reactant can also change it, as by hydrolysing a silane's remaining ligands. So these numbers don't say whether a real film grows. No barrier in a layer has been checked against a measurement. Forty cases on layers were searched again, from another seed and with twice the effort. In r²SCAN+rVV10, 76 bound states moved by 0.06 eV on average (5% of the binding), and three were lower by 0.2 to 0.9 eV. 126 reactions' tops moved by 0.15 eV (13% of their mean distance from the gas's level): 12 were lower by 0.2 to 1.3 eV, and 14 higher by 0.2 to 1.0. So the fastest rate at 250 °C moved over a hundredfold on 17 of 75 faces. Both searches share their potentials and their rules for sites, and can miss the same path. These are calculated steps on ideal slabs, and no forecast of whether or where a film grows, even where the methods agree. A rule that we built on such steps called 22 of 50 published cases of selective deposition rightly (44%), where always saying “no selectivity” gets 25."], "members": [{"member": "amorphous HfO₂ with 6.7 OH per nm²", "r²SCAN+rVV10": -0.99, "rev-vdW-DF2": -0.86, "optB88-vdW": -1.29, "HSE06-D3(BJ)": -1.0, "ωB97M-V": -1.13}, {"member": "amorphous SiO₂ with 4.1 OH per nm²", "r²SCAN+rVV10": -1.02, "rev-vdW-DF2": -0.86, "optB88-vdW": -1.3, "HSE06-D3(BJ)": -0.97, "ωB97M-V": -1.09}, {"member": "amorphous Si₃N₄ with 4.3 NH₂ and 4.3 NH per nm²", "r²SCAN+rVV10": -0.99, "rev-vdW-DF2": -0.85, "optB88-vdW": -1.29, "HSE06-D3(BJ)": -0.99, "ωB97M-V": -1.12}, {"member": "bare Cu(111)", "r²SCAN+rVV10": -0.6, "rev-vdW-DF2": -0.5, "optB88-vdW": -0.81}, {"member": "bare Ru(0001)", "r²SCAN+rVV10": -0.72, "rev-vdW-DF2": -0.58, "optB88-vdW": -0.92}, {"member": "bare W(110)", "r²SCAN+rVV10": -0.69, "rev-vdW-DF2": -0.57, "optB88-vdW": -0.89}], "agreement": {"margin": 0.1, "all methods": {"on_each_member's_sign": {"agree": 6, "disagree": 0}, "on_each_pair's_order": {"agree": 9, "disagree": 0, "too_close_to_tell": 6}}, "rev-vdW-DF2 against r²SCAN+rVV10": {"on_each_member's_sign": {"agree": 6, "disagree": 0}, "on_each_pair's_order": {"agree": 9, "disagree": 0, "too_close_to_tell": 6}, "mean_difference": 0.132, "mean_absolute_difference_as_percent_of_the_mean_size": 15.8, "mean_absolute_difference_in_changes_between_members_as_percent_of_their_mean_size": 11.3}, "optB88-vdW against r²SCAN+rVV10": {"on_each_member's_sign": {"agree": 6, "disagree": 0}, "on_each_pair's_order": {"agree": 10, "disagree": 0, "too_close_to_tell": 5}, "mean_difference": -0.248, "mean_absolute_difference_as_percent_of_the_mean_size": 29.7, "mean_absolute_difference_in_changes_between_members_as_percent_of_their_mean_size": 26.6}, "HSE06-D3(BJ) against r²SCAN+rVV10": {"on_each_member's_sign": {"agree": 3, "disagree": 0}, "on_each_pair's_order": {"agree": 0, "disagree": 0, "too_close_to_tell": 3}, "mean_difference": 0.0133, "mean_absolute_difference_as_percent_of_the_mean_size": 2.0, "mean_absolute_difference_in_changes_between_members_as_percent_of_their_mean_size": null}, "ωB97M-V against r²SCAN+rVV10": {"on_each_member's_sign": {"agree": 3, "disagree": 0}, "on_each_pair's_order": {"agree": 0, "disagree": 0, "too_close_to_tell": 3}, "mean_difference": -0.113, "mean_absolute_difference_as_percent_of_the_mean_size": 11.3, "mean_absolute_difference_in_changes_between_members_as_percent_of_their_mean_size": null}}}, {"quantity": "the whole precursor's adsorption energy on the layer with one molecule missing, in eV", "methods_and_checks": ["Plane-wave PAW DFT on slabs in the DFT code. Learned potentials proposed the structures, r²SCAN+rVV10 converged them, and any other method is a single point on those. Energies have no zero-point terms. Each member has the fastest of its searched reactions, by transition-state theory at 250 °C and 10 Pa, so the sort can change along the series. A product can fall back until its by-product leaves, or until a further step uses it up, which is assumed to take a second. An H atom that splits off an arriving molecule on a metal is assumed not to return. The layer is one packing in a small periodic cell, on an ideal slab, and a missing molecule repeats in every cell. A real layer has a range of gaps, and boundaries and dirt, and can spread aside to make room. A co-reactant can also change it, as by hydrolysing a silane's remaining ligands. So these numbers don't say whether a real film grows. No barrier in a layer has been checked against a measurement. Forty cases on layers were searched again, from another seed and with twice the effort. In r²SCAN+rVV10, 76 bound states moved by 0.06 eV on average (5% of the binding), and three were lower by 0.2 to 0.9 eV. 126 reactions' tops moved by 0.15 eV (13% of their mean distance from the gas's level): 12 were lower by 0.2 to 1.3 eV, and 14 higher by 0.2 to 1.0. So the fastest rate at 250 °C moved over a hundredfold on 17 of 75 faces. Both searches share their potentials and their rules for sites, and can miss the same path. These are calculated steps on ideal slabs, and no forecast of whether or where a film grows, even where the methods agree. A rule that we built on such steps called 22 of 50 published cases of selective deposition rightly (44%), where always saying “no selectivity” gets 25."], "members": [{"member": "amorphous HfO₂ with 6.7 OH per nm²", "r²SCAN+rVV10": -0.9, "rev-vdW-DF2": -0.66, "optB88-vdW": -1.15, "HSE06-D3(BJ)": -0.86, "ωB97M-V": -1.13}, {"member": "amorphous SiO₂ with 4.1 OH per nm²", "r²SCAN+rVV10": -0.97, "rev-vdW-DF2": -0.8, "optB88-vdW": -1.22, "HSE06-D3(BJ)": -0.89, "ωB97M-V": -1.02}, {"member": "amorphous Si₃N₄ with 4.3 NH₂ and 4.3 NH per nm²", "r²SCAN+rVV10": -1.21, "rev-vdW-DF2": -1.03, "optB88-vdW": -1.45, "HSE06-D3(BJ)": -1.16, "ωB97M-V": -1.33}, {"member": "bare Cu(111)", "r²SCAN+rVV10": -0.79, "rev-vdW-DF2": -0.62, "optB88-vdW": -0.98}, {"member": "bare Ru(0001)", "r²SCAN+rVV10": -0.74, "rev-vdW-DF2": -0.6, "optB88-vdW": -0.94}, {"member": "bare W(110)", "r²SCAN+rVV10": -0.6, "rev-vdW-DF2": -0.49, "optB88-vdW": -0.78}], "agreement": {"margin": 0.1, "all methods": {"on_each_member's_sign": {"agree": 6, "disagree": 0}, "on_each_pair's_order": {"agree": 11, "disagree": 1, "too_close_to_tell": 3}}, "rev-vdW-DF2 against r²SCAN+rVV10": {"on_each_member's_sign": {"agree": 6, "disagree": 0}, "on_each_pair's_order": {"agree": 11, "disagree": 0, "too_close_to_tell": 4}, "mean_difference": 0.168, "mean_absolute_difference_as_percent_of_the_mean_size": 19.4, "mean_absolute_difference_in_changes_between_members_as_percent_of_their_mean_size": 20.0}, "optB88-vdW against r²SCAN+rVV10": {"on_each_member's_sign": {"agree": 6, "disagree": 0}, "on_each_pair's_order": {"agree": 13, "disagree": 0, "too_close_to_tell": 2}, "mean_difference": -0.218, "mean_absolute_difference_as_percent_of_the_mean_size": 25.1, "mean_absolute_difference_in_changes_between_members_as_percent_of_their_mean_size": 14.8}, "HSE06-D3(BJ) against r²SCAN+rVV10": {"on_each_member's_sign": {"agree": 3, "disagree": 0}, "on_each_pair's_order": {"agree": 2, "disagree": 0, "too_close_to_tell": 1}, "mean_difference": 0.0567, "mean_absolute_difference_as_percent_of_the_mean_size": 5.5, "mean_absolute_difference_in_changes_between_members_as_percent_of_their_mean_size": 12.9}, "ωB97M-V against r²SCAN+rVV10": {"on_each_member's_sign": {"agree": 3, "disagree": 0}, "on_each_pair's_order": {"agree": 2, "disagree": 0, "too_close_to_tell": 1}, "mean_difference": -0.133, "mean_absolute_difference_as_percent_of_the_mean_size": 13.0, "mean_absolute_difference_in_changes_between_members_as_percent_of_their_mean_size": 58.1}}}, {"quantity": "the energy of the fastest reaction's top on the layer with one molecule missing, from the reactants, in eV", "methods_and_checks": ["Plane-wave PAW DFT on slabs in the DFT code. Learned potentials proposed the structures, r²SCAN+rVV10 converged them, and any other method is a single point on those. Energies have no zero-point terms. Each member has the fastest of its searched reactions, by transition-state theory at 250 °C and 10 Pa, so the sort can change along the series. A product can fall back until its by-product leaves, or until a further step uses it up, which is assumed to take a second. An H atom that splits off an arriving molecule on a metal is assumed not to return. The layer is one packing in a small periodic cell, on an ideal slab, and a missing molecule repeats in every cell. A real layer has a range of gaps, and boundaries and dirt, and can spread aside to make room. A co-reactant can also change it, as by hydrolysing a silane's remaining ligands. So these numbers don't say whether a real film grows. No barrier in a layer has been checked against a measurement. Forty cases on layers were searched again, from another seed and with twice the effort. In r²SCAN+rVV10, 76 bound states moved by 0.06 eV on average (5% of the binding), and three were lower by 0.2 to 0.9 eV. 126 reactions' tops moved by 0.15 eV (13% of their mean distance from the gas's level): 12 were lower by 0.2 to 1.3 eV, and 14 higher by 0.2 to 1.0. So the fastest rate at 250 °C moved over a hundredfold on 17 of 75 faces. Both searches share their potentials and their rules for sites, and can miss the same path. These are calculated steps on ideal slabs, and no forecast of whether or where a film grows, even where the methods agree. A rule that we built on such steps called 22 of 50 published cases of selective deposition rightly (44%), where always saying “no selectivity” gets 25."], "members": [{"member": "amorphous HfO₂ with 6.7 OH per nm²", "note": "Hf(NEtMe)₄ → HfC₁₂H₃₂N₄(H)*, with what it took from the face in brackets.", "r²SCAN+rVV10": -0.12, "rev-vdW-DF2": 0.27, "optB88-vdW": -0.28, "HSE06-D3(BJ)": 0.1, "ωB97M-V": -0.34}, {"member": "amorphous SiO₂ with 4.1 OH per nm²", "note": "O–H* + Hf(NEtMe)₄ → O–Hf(NEtMe)₃* + HNEtMe. Its top is a constrained structure, and no saddle.", "r²SCAN+rVV10": -0.85, "rev-vdW-DF2": -0.69, "optB88-vdW": -1.22, "HSE06-D3(BJ)": -0.74, "ωB97M-V": -0.87}, {"member": "amorphous Si₃N₄ with 4.3 NH₂ and 4.3 NH per nm²", "note": "N–H* + Hf(NEtMe)₄ → N–Hf(NEtMe)₃* + HNEtMe.", "r²SCAN+rVV10": 0.07, "rev-vdW-DF2": 0.27, "optB88-vdW": -0.18, "HSE06-D3(BJ)": 0.23, "ωB97M-V": 0.02}, {"member": "bare Cu(111)", "note": "Hf(NEtMe)₄ → C₁₂H₃₁HfN₄* + H*, by C–H scission. Its product has a HfC₁₂H₃₁N₄ with no bond to the face or the layer. Whether that would stay wasn't calculated. Somewhere on its path inhibitors have moved across the face, with no barrier calculated for that.", "r²SCAN+rVV10": 0.6, "rev-vdW-DF2": 0.95, "optB88-vdW": 0.53}, {"member": "bare Ru(0001)", "note": "Hf(NEtMe)₄ → C₁₂H₃₁HfN₄* + H*, by C–H scission.", "r²SCAN+rVV10": 0.33, "rev-vdW-DF2": 0.7, "optB88-vdW": 0.41}, {"member": "bare W(110)", "note": "Hf(NEtMe)₄ → C₁₂H₃₁HfN₄* + H*, by C–H scission.", "r²SCAN+rVV10": 1.25, "rev-vdW-DF2": 1.6, "optB88-vdW": 1.32}], "agreement": {"margin": 0.1, "all methods": {"on_each_member's_sign": {"agree": 4, "disagree": 2}, "on_each_pair's_order": {"agree": 14, "disagree": 0, "too_close_to_tell": 1}}, "rev-vdW-DF2 against r²SCAN+rVV10": {"on_each_member's_sign": {"agree": 4, "disagree": 1, "too_close_to_tell": 1}, "on_each_pair's_order": {"agree": 14, "disagree": 0, "too_close_to_tell": 1}, "mean_difference": 0.303, "mean_absolute_difference_as_percent_of_the_mean_size": 56.5, "mean_absolute_difference_in_changes_between_members_as_percent_of_their_mean_size": 12.8}, "optB88-vdW against r²SCAN+rVV10": {"on_each_member's_sign": {"agree": 5, "disagree": 0, "too_close_to_tell": 1}, "on_each_pair's_order": {"agree": 14, "disagree": 0, "too_close_to_tell": 1}, "mean_difference": -0.117, "mean_absolute_difference_as_percent_of_the_mean_size": 31.1, "mean_absolute_difference_in_changes_between_members_as_percent_of_their_mean_size": 25.5}, "HSE06-D3(BJ) against r²SCAN+rVV10": {"on_each_member's_sign": {"agree": 1, "disagree": 0, "too_close_to_tell": 2}, "on_each_pair's_order": {"agree": 3, "disagree": 0}, "mean_difference": 0.163, "mean_absolute_difference_as_percent_of_the_mean_size": 47.1, "mean_absolute_difference_in_changes_between_members_as_percent_of_their_mean_size": 12.0}, "ωB97M-V against r²SCAN+rVV10": {"on_each_member's_sign": {"agree": 2, "disagree": 0, "too_close_to_tell": 1}, "on_each_pair's_order": {"agree": 3, "disagree": 0}, "mean_difference": -0.0967, "mean_absolute_difference_as_percent_of_the_mean_size": 27.9, "mean_absolute_difference_in_changes_between_members_as_percent_of_their_mean_size": 21.7}}}, {"quantity": "the energy of the fastest reaction's top on the full layer, from the reactants, in eV", "methods_and_checks": ["Plane-wave PAW DFT on slabs in the DFT code. Learned potentials proposed the structures, r²SCAN+rVV10 converged them, and any other method is a single point on those. Energies have no zero-point terms. Each member has the fastest of its searched reactions, by transition-state theory at 250 °C and 10 Pa, so the sort can change along the series. A product can fall back until its by-product leaves, or until a further step uses it up, which is assumed to take a second. An H atom that splits off an arriving molecule on a metal is assumed not to return. The layer is one packing in a small periodic cell, on an ideal slab, and a missing molecule repeats in every cell. A real layer has a range of gaps, and boundaries and dirt, and can spread aside to make room. A co-reactant can also change it, as by hydrolysing a silane's remaining ligands. So these numbers don't say whether a real film grows. No barrier in a layer has been checked against a measurement. Forty cases on layers were searched again, from another seed and with twice the effort. In r²SCAN+rVV10, 76 bound states moved by 0.06 eV on average (5% of the binding), and three were lower by 0.2 to 0.9 eV. 126 reactions' tops moved by 0.15 eV (13% of their mean distance from the gas's level): 12 were lower by 0.2 to 1.3 eV, and 14 higher by 0.2 to 1.0. So the fastest rate at 250 °C moved over a hundredfold on 17 of 75 faces. Both searches share their potentials and their rules for sites, and can miss the same path. These are calculated steps on ideal slabs, and no forecast of whether or where a film grows, even where the methods agree. A rule that we built on such steps called 22 of 50 published cases of selective deposition rightly (44%), where always saying “no selectivity” gets 25."], "members": [{"member": "amorphous SiO₂ with 4.1 OH per nm²", "note": "O–H* + Hf(NEtMe)₄ → O–Hf(NEtMe)₃* + HNEtMe. Its top is a constrained structure, and no saddle.", "r²SCAN+rVV10": -0.48, "rev-vdW-DF2": -0.29, "optB88-vdW": -0.72, "HSE06-D3(BJ)": -0.29, "ωB97M-V": -0.52}, {"member": "amorphous Si₃N₄ with 4.3 NH₂ and 4.3 NH per nm²", "note": "N–H* + Hf(NEtMe)₄ → N–Hf(NEtMe)₃* + HNEtMe.", "r²SCAN+rVV10": 0.85, "rev-vdW-DF2": 1.14, "optB88-vdW": 0.65, "HSE06-D3(BJ)": 0.98, "ωB97M-V": 0.67}, {"member": "bare Cu(111)", "note": "Hf(NEtMe)₄ → C₁₂H₃₁HfN₄* + H*, by C–H scission. Its product has a HfC₁₂H₃₁N₄ with no bond to the face or the layer. Whether that would stay wasn't calculated. Somewhere on its path inhibitors have moved across the face, with no barrier calculated for that.", "r²SCAN+rVV10": 1.79, "rev-vdW-DF2": 2.18, "optB88-vdW": 1.8}, {"member": "bare Ru(0001)", "note": "Hf(NEtMe)₄ → C₁₂H₃₁HfN₄* + H*, by C–H scission. Its top is a constrained structure, and no saddle. Somewhere on its path inhibitors have moved across the face, with no barrier calculated for that.", "r²SCAN+rVV10": 2.96, "rev-vdW-DF2": 3.35, "optB88-vdW": 3.15}, {"member": "bare W(110)", "note": "Hf(NEtMe)₄ → C₁₂H₃₁HfN₄* + H*, by C–H scission. Its top is a constrained structure, and no saddle. Somewhere on its path inhibitors have moved across the face, with no barrier calculated for that.", "r²SCAN+rVV10": 3.03, "rev-vdW-DF2": 3.46, "optB88-vdW": 3.12}], "agreement": {"margin": 0.1, "all methods": {"on_each_member's_sign": {"agree": 5, "disagree": 0}, "on_each_pair's_order": {"agree": 9, "disagree": 0, "too_close_to_tell": 1}}, "rev-vdW-DF2 against r²SCAN+rVV10": {"on_each_member's_sign": {"agree": 5, "disagree": 0}, "on_each_pair's_order": {"agree": 9, "disagree": 0, "too_close_to_tell": 1}, "mean_difference": 0.338, "mean_absolute_difference_as_percent_of_the_mean_size": 18.6, "mean_absolute_difference_in_changes_between_members_as_percent_of_their_mean_size": 6.4}, "optB88-vdW against r²SCAN+rVV10": {"on_each_member's_sign": {"agree": 5, "disagree": 0}, "on_each_pair's_order": {"agree": 9, "disagree": 0, "too_close_to_tell": 1}, "mean_difference": -0.03, "mean_absolute_difference_as_percent_of_the_mean_size": 8.0, "mean_absolute_difference_in_changes_between_members_as_percent_of_their_mean_size": 12.6}, "HSE06-D3(BJ) against r²SCAN+rVV10": {"on_each_member's_sign": {"agree": 2, "disagree": 0}, "on_each_pair's_order": {"agree": 1, "disagree": 0}, "mean_difference": 0.16, "mean_absolute_difference_as_percent_of_the_mean_size": 24.1, "mean_absolute_difference_in_changes_between_members_as_percent_of_their_mean_size": 4.5}, "ωB97M-V against r²SCAN+rVV10": {"on_each_member's_sign": {"agree": 2, "disagree": 0}, "on_each_pair's_order": {"agree": 1, "disagree": 0}, "mean_difference": -0.11, "mean_absolute_difference_as_percent_of_the_mean_size": 16.5, "mean_absolute_difference_in_changes_between_members_as_percent_of_their_mean_size": 10.5}}}]}